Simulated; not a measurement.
{"material": "Pm-3m CoAl(100) on Fm-3m MgO(100)", "family": "metals on semiconductors and insulators", "design": {"substrate": "MgO", "film": "CoAl", "fit": 1}, "method": "One abrupt interface between two stoichiometric slabs in vacuum, at 0 K, with the film strained to the substrate. Indices are on the axes of each space group's standard setting. Each crystal was relaxed beforehand in r²SCAN+rVV10 in VASP. The learned potential PET-MAD ranked its faces and endings, and with D3 chose the arrangement, and but for magnetic metals and some other magnets set the film's thinning and inner displacements and each slab's far face, which DFT holds as they are. r²SCAN+rVV10 in our DFT code (PAW, 480 eV, dipole correction) relaxed up to 6 Å on each side of the interface, and the same atoms of each slab alone, for up to three pairs of endings. The values are those of the pair with the highest work of separation less the cost of its two cuts, which is the potential's less what the bare slabs gain in DFT. Band edges are those of the unstrained bulk crystals in HSE06, plus any spin–orbit shift from r²SCAN in VASP, lined up by the atoms' potentials in each slab's middle, and followed to the interface along any field there.", "check_against_measurements": {"summary": "The barriers were compared with published measurements on 249 pairs, whatever face was measured and with a pair's two barriers related by its measured gap, and were 0.45 eV off for electrons and 0.53 for holes (root mean square), with the largest misses on wide gaps. Their differences between two substrates under one metal beat predicting none, though for electrons only narrowly without the gaps of over 5 eV, but those between two metals on one substrate didn't: they were 0.44 eV off against 0.38, though 70% of those measured at 0.2 eV or more had the right sign. The works were compared with those of 62 pairs, mostly from liquid drops on ceramics or glass and then raised by 28% (the median by which the solid metals' calculated surface energies exceed their liquids' measured surface tensions), and were 0.76 J/m² too high on average, most of all on nitrides, SiC and diamond, and their differences were worse than predicting none (1.04 against 0.54 J/m²). The dipole is unchecked. Where two metals' barriers were calculated to differ by 0.65 eV or more, the measured difference was typically a third of that, so a ranking of metals is the calculation's, and may not hold in real contacts. The 25 electron barriers that were calculated at 0.6 eV or less, with 1.5 eV or more for holes, were 0.5 eV too low on average. About a fifth of the library was added after this comparison: most of its magnets, ordered alloys and semimetals, every crystal of over 24 atoms, and those with Pr, Nd or a noble gas. Eleven electron barriers with those metals, seven of them Cr's, were then 0.77 eV off, or 0.43 without Cr on BN, which was 2.2 eV too low. Three more were stopped unfinished.", "properties": {"electron barrier": {"bar": "missed, with an error in a change of substrate of 0.63 eV, against a bar of 0.40 and 1.31 for predicting no change", "least_change_taken_as_resolved": "0.65 eV"}, "hole barrier": {"bar": "missed, with an error in a change of substrate of 0.80 eV, against a bar of 0.40 and 1.71 for predicting no change", "least_change_taken_as_resolved": "0.8 eV"}}, "failed": {"a barrier's change between two metals on one substrate": "an error of 0.44 eV, against a bar of 0.40 and 0.38 for predicting no change", "work of separation": "an error in a change of 1.04 J/m², against a bar of 0.45 and 0.54 for predicting no change"}}, "known_limit": "Against measurements of liquid metals on crystals with a gap, this method's works of separation did worse than predicting no change. They are those of ideal, clean faces, and can be many times the measured ones, above all on diamond, SiC and nitrides. Our DFT code often warns that a k-mesh, which is shifted off Γ, lacks the crystal's symmetry. For 107 bulk crystals with that warning, the HSE06 gaps were within 0.1 eV of VASP's. Its effect on the slabs is untested.", "warnings": ["Nothing tests whether the two crystals would react, or whether this interface could be grown. Other faces, endings or oxygen contents can give very different values."], "substrate": {"formula": "MgO", "space_group": "Fm-3m", "lattice_lengths_A": [4.185, 4.185, 4.185], "face": "(100)", "cells_in_the_ending": 1, "outer_planes_before_relaxing": "MgO, MgO at 2.1 Å", "hse06_gap_eV": 6.69, "r2scan_rvv10_gap_without_spin_orbit_coupling_eV": 5.78, "spin_orbit_coupling_included": false, "bare_ionisation_energy_eV": 6.3, "bare_electron_affinity_eV": -0.39}, "film": {"formula": "CoAl", "space_group": "Pm-3m", "lattice_lengths_A": [2.817, 2.817, 2.817], "face": "(100)", "cells_in_the_ending": 1, "outer_planes_before_relaxing": "Co, Al at 1.4 Å, Co at 2.8 Å", "note": "The lattice lengths are the unstrained crystal's, and the bare levels the strained film's.", "bare_work_function_eV": 4.32}, "fit": "10 cells of CoAl(100) on 9 of MgO(100), with [03-1] along [011], in 78.8 Å² and 262 atoms; the film is strained by −0.3% and −0.3% in the plane and +0.4% along its normal", "values": {"electron_barrier_eV": 2.29, "hole_barrier_eV": 4.4, "work_of_separation_J_per_m2": 1.55, "shortest_distance_across_A": 2.02, "interface_dipole_eV": 2.42}, "standard_errors": {}, "definitions": {"electron_barrier_eV": "The substrate's conduction edge less the Fermi level.", "hole_barrier_eV": "The Fermi level less the substrate's valence edge.", "work_of_separation_J_per_m2": "The energy to part the interface into two relaxed slabs, with the film still strained.", "shortest_distance_across_A": "The shortest distance between an atom of the substrate and one of the film.", "interface_dipole_eV": "How far joining raises the film's levels against the substrate's, from where a common vacuum level puts them."}, "search": ["the learned potential PET-MAD, with D3's dispersion, relaxed 32 placings of 2 pairs of endings, and has a work of separation of 1.86 J/m² for this one", "MgO ends, before relaxing and in one cell of its face, in MgO, MgO at 2.1 Å", "CoAl ends, before relaxing and in one cell of its face, in Co, Al at 1.4 Å, Co at 2.8 Å"], "other_endings": ["in the same DFT with CoAl ending in Al, Co at 1.4 Å, Al at 2.8 Å, which ranks 0.95 J/m² behind: electron barrier 2.34 eV, hole barrier 4.35 eV, dipole +2.13 eV and work of separation 0.60 J/m² (its joined cell's furthest atom, of O, moved 0.67 Å)"], "bonding": "shortest distance across 2.02 Å (Co–O, the film's atom first); contacts within 1.17 times their covalent radii and 0.7 Å of both atoms' shortest: Co–O 6.3 per nm² at 2.02–2.10 Å, Co–Mg 21.6 per nm² at 2.47–2.82 Å", "structure": {"cell_A": [[8.877, 0.0, 0.0], [0.0, 8.877, 0.0], [0.0, 0.0, 44.8]], "symbols": "Mg O Mg O Mg O Mg O Mg O Mg O Mg O Mg O Mg O Mg O Mg O Mg O Mg O Mg O Mg O Mg O Mg O Mg O Mg O Mg O Mg O Mg O Mg O Mg O Mg O Mg O Mg O Mg O Mg O Mg O Mg O Mg O Mg O Mg O Mg O Mg O Mg O Mg O Mg O Mg O Mg O Mg O Mg O Mg O Mg O Mg O Mg O Mg O Mg O Mg O Mg O Mg O Mg O Mg O Mg O Mg O Mg O Mg O Mg O Mg O Mg O Mg O Mg O Mg O Mg O Mg O Mg O Mg O Mg O Mg O Mg O Mg O Mg O Mg O Mg O Mg O Mg O Mg O Mg O Mg O Mg O Al Co Al Co Al Co Al Co Al Co Al Co Al Co Al Co Al Co Al Co Al Co Al Co Al Co Al Co Al Co Al Co Al Co Al Co Al Co Al Co Al Co Al Co Al Co Al Co Al Co Al Co Al Co Al Co Al Co Al Co Al Co Al Co Al Co Al Co Al Co Al Co Al Co Al Co Al Co Al Co Al Co Al Co Al Co Al Co Al Co Al Co Al Co Al Co Al Co Al Co", "substrate_atoms": 162, "positions_from_the_learned_potential_A": [[8.87, 8.88, 6.73], [1.48, 1.48, 6.71], [1.48, 1.48, 8.82], [8.87, 8.88, 8.84], [2.96, 2.96, 10.91], [1.48, 1.48, 10.93], [1.48, 1.48, 13.01], [0.0, 2.96, 13.01], [0.0, 0.0, 15.1], [1.48, 1.48, 15.1], [1.48, 1.48, 17.2], [2.96, 0.0, 17.2], [0.01, 8.87, 19.29], [1.48, 1.48, 19.28], [1.48, 1.48, 21.39], [0.04, 8.85, 21.37], [0.13, 8.78, 23.55], [1.48, 1.48, 23.44], [8.87, 2.96, 6.73], [1.48, 4.44, 6.71], [1.48, 4.44, 8.82], [8.87, 2.96, 8.84], [2.96, 5.92, 10.91], [1.48, 4.44, 10.93], [1.48, 4.44, 13.01], [0.0, 5.92, 13.01], [0.0, 2.96, 15.1], [1.48, 4.44, 15.1], [1.48, 4.44, 17.2], [2.96, 2.96, 17.2], [8.87, 2.95, 19.29], [1.47, 4.44, 19.28], [1.45, 4.42, 21.39], [8.85, 2.92, 21.37], [8.78, 2.83, 23.55], [1.33, 4.38, 23.47], [8.87, 5.92, 6.73], [1.48, 7.4, 6.71], [1.48, 7.4, 8.82], [8.87, 5.92, 8.84], [2.96, 8.88, 10.91], [1.48, 7.4, 10.93], [1.48, 7.4, 13.01], [0.0, 8.88, 13.01], [0.0, 5.92, 15.1], [1.48, 7.4, 15.1], [1.48, 7.4, 17.2], [2.96, 5.92, 17.2], [0.0, 5.91, 19.29], [1.49, 7.4, 19.28], [1.52, 7.42, 21.39], [0.01, 5.88, 21.37], [8.85, 5.77, 23.46], [1.64, 7.46, 23.47], [2.96, 8.88, 6.73], [4.44, 1.48, 6.71], [4.44, 1.48, 8.82], [2.96, 8.88, 8.84], [5.92, 2.96, 10.91], [4.44, 1.48, 10.93], [4.44, 1.48, 13.01], [2.96, 2.96, 13.01], [2.96, 0.0, 15.1], [4.44, 1.48, 15.1], [4.44, 1.48, 17.2], [5.92, 8.88, 17.2], [2.97, 0.01, 19.29], [4.44, 1.49, 19.28], [4.42, 1.51, 21.39], [2.99, 0.04, 21.37], [3.07, 0.12, 23.54], [4.39, 1.63, 23.47], [2.96, 2.96, 6.73], [4.44, 4.44, 6.71], [4.44, 4.44, 8.82], [2.96, 2.96, 8.84], [5.92, 5.92, 10.91], [4.44, 4.44, 10.93], [4.44, 4.44, 13.01], [2.96, 5.92, 13.01], [2.96, 2.96, 15.1], [4.44, 4.44, 15.1], [4.44, 4.44, 17.2], [5.92, 2.96, 17.2], [2.95, 2.97, 19.29], [4.43, 4.45, 19.28], [4.39, 4.47, 21.38], [2.93, 2.99, 21.37], [2.84, 3.06, 23.54], [4.3, 4.56, 23.46], [2.96, 5.92, 6.73], [4.44, 7.4, 6.71], [4.44, 7.4, 8.82], [2.96, 5.92, 8.84], [5.92, 8.88, 10.91], [4.44, 7.4, 10.93], [4.44, 7.4, 13.01], [2.96, 8.88, 13.01], [2.96, 5.92, 15.1], [4.44, 7.4, 15.1], [4.44, 7.4, 17.2], [5.92, 5.92, 17.2], [2.96, 5.93, 19.29], [4.45, 7.41, 19.28], [4.47, 7.45, 21.38], [2.95, 5.95, 21.37], [2.99, 6.05, 23.46], [4.56, 7.54, 23.46], [5.92, 8.88, 6.73], [7.4, 1.48, 6.71], [7.4, 1.48, 8.82], [5.92, 8.88, 8.84], [8.88, 2.96, 10.91], [7.4, 1.48, 10.93], [7.4, 1.48, 13.01], [5.92, 2.96, 13.01], [5.92, 0.0, 15.1], [7.4, 1.48, 15.1], [7.4, 1.48, 17.2], [8.88, 0.0, 17.2], [5.93, 0.0, 19.29], [7.4, 1.47, 19.28], [7.42, 1.44, 21.39], [5.96, 0.01, 21.37], [6.06, 8.84, 23.46], [7.46, 1.33, 23.47], [5.92, 2.96, 6.73], [7.4, 4.44, 6.71], [7.4, 4.44, 8.82], [5.92, 2.96, 8.84], [8.88, 5.92, 10.91], [7.4, 4.44, 10.93], [7.4, 4.44, 13.01], [5.92, 5.92, 13.01], [5.92, 2.96, 15.1], [7.4, 4.44, 15.1], [7.4, 4.44, 17.2], [8.88, 2.96, 17.2], [5.91, 2.96, 19.29], [7.39, 4.43, 19.28], [7.37, 4.39, 21.38], [5.89, 2.95, 21.37], [5.79, 2.98, 23.46], [7.28, 4.3, 23.46], [5.92, 5.92, 6.73], [7.4, 7.4, 6.71], [7.4, 7.4, 8.82], [5.92, 5.92, 8.84], [8.88, 8.88, 10.91], [7.4, 7.4, 10.93], [7.4, 7.4, 13.01], [5.92, 8.88, 13.01], [5.92, 5.92, 15.1], [7.4, 7.4, 15.1], [7.4, 7.4, 17.2], [8.88, 5.92, 17.2], [5.92, 5.92, 19.29], [7.41, 7.39, 19.28], [7.45, 7.37, 21.38], [5.92, 5.92, 21.38], [5.92, 5.91, 23.47], [7.54, 7.28, 23.46], [2.37, 3.26, 38.09], [3.26, 5.03, 36.76], [2.37, 3.25, 35.3], [3.26, 5.03, 33.91], [2.37, 3.25, 32.5], [3.26, 5.03, 31.09], [2.38, 3.24, 29.69], [3.26, 4.98, 28.3], [2.45, 3.19, 26.81], [3.51, 4.87, 25.56], [3.26, 0.59, 38.09], [4.15, 2.37, 36.76], [3.26, 0.59, 35.3], [4.15, 2.37, 33.91], [3.26, 0.59, 32.5], [4.15, 2.36, 31.09], [3.24, 0.58, 29.69], [4.15, 2.31, 28.29], [3.2, 0.51, 26.81], [4.21, 2.15, 25.49], [4.15, 6.81, 38.09], [5.04, 8.58, 36.76], [4.15, 6.8, 35.3], [5.04, 8.58, 33.91], [4.15, 6.8, 32.5], [5.04, 8.58, 31.09], [4.13, 6.8, 29.69], [4.99, 8.58, 28.3], [4.02, 6.74, 26.91], [4.87, 8.32, 25.55], [8.58, 2.37, 38.09], [0.6, 4.14, 36.76], [8.59, 2.37, 35.3], [0.6, 4.14, 33.91], [8.59, 2.36, 32.5], [0.6, 4.14, 31.09], [8.6, 2.37, 29.69], [0.65, 4.14, 28.29], [8.65, 2.44, 26.81], [0.82, 4.21, 25.49], [0.59, 8.58, 38.09], [1.48, 1.48, 36.76], [0.6, 8.58, 35.3], [1.49, 1.48, 33.91], [0.6, 8.58, 32.5], [1.49, 1.48, 31.09], [0.59, 8.6, 29.69], [1.49, 1.48, 28.26], [0.52, 8.65, 26.81], [1.48, 1.48, 25.46], [1.48, 5.92, 38.09], [2.37, 7.69, 36.76], [1.48, 5.92, 35.3], [2.37, 7.69, 33.91], [1.49, 5.92, 32.5], [2.37, 7.69, 31.09], [1.48, 5.92, 29.69], [2.32, 7.69, 28.29], [1.48, 5.92, 26.84], [2.15, 7.62, 25.49], [5.92, 1.48, 38.09], [6.81, 3.25, 36.76], [5.92, 1.48, 35.3], [6.81, 3.25, 33.91], [5.92, 1.48, 32.5], [6.81, 3.25, 31.09], [5.92, 1.48, 29.69], [6.86, 3.26, 28.3], [5.92, 1.48, 26.84], [6.97, 3.51, 25.56], [6.81, 7.69, 38.09], [7.7, 0.59, 36.76], [6.81, 7.69, 35.3], [7.7, 0.59, 33.91], [6.81, 7.69, 32.5], [7.7, 0.59, 31.09], [6.8, 7.71, 29.69], [7.7, 0.64, 28.28], [6.75, 7.82, 26.91], [7.63, 0.81, 25.49], [7.7, 5.03, 38.09], [8.59, 6.8, 36.76], [7.7, 5.03, 35.3], [8.59, 6.8, 33.91], [7.7, 5.03, 32.5], [8.59, 6.8, 31.09], [7.71, 5.04, 29.69], [8.58, 6.85, 28.3], [7.83, 5.09, 26.91], [8.33, 6.97, 25.56], [5.03, 4.14, 38.09], [5.92, 5.92, 36.76], [5.04, 4.14, 35.3], [5.93, 5.92, 33.91], [5.04, 4.14, 32.5], [5.92, 5.92, 31.09], [5.04, 4.13, 29.7], [5.92, 5.92, 28.36], [5.1, 4.01, 26.92], [5.92, 5.92, 25.91]], "relaxed_positions_A": [[8.87, 8.88, 6.73], [1.48, 1.48, 6.71], [1.48, 1.48, 8.82], [8.87, 8.88, 8.84], [2.96, 2.96, 10.91], [1.48, 1.48, 10.93], [1.48, 1.48, 13.01], [0.0, 2.96, 13.01], [0.0, 0.0, 15.1], [1.48, 1.48, 15.1], [1.48, 1.48, 17.2], [2.96, 0.0, 17.2], [0.01, 8.87, 19.29], [1.48, 1.48, 19.29], [1.48, 1.48, 21.4], [0.03, 8.85, 21.4], [0.11, 8.79, 23.55], [1.48, 1.48, 23.49], [8.87, 2.96, 6.73], [1.48, 4.44, 6.71], [1.48, 4.44, 8.82], [8.87, 2.96, 8.84], [2.96, 5.92, 10.91], [1.48, 4.44, 10.93], [1.48, 4.44, 13.01], [0.0, 5.92, 13.01], [0.0, 2.96, 15.1], [1.48, 4.44, 15.1], [1.48, 4.44, 17.2], [2.96, 2.96, 17.2], [8.87, 2.95, 19.29], [1.47, 4.44, 19.3], [1.45, 4.42, 21.39], [8.85, 2.93, 21.4], [8.79, 2.85, 23.55], [1.34, 4.39, 23.5], [8.87, 5.92, 6.73], [1.48, 7.4, 6.71], [1.48, 7.4, 8.82], [8.87, 5.92, 8.84], [2.96, 8.88, 10.91], [1.48, 7.4, 10.93], [1.48, 7.4, 13.01], [0.0, 8.88, 13.01], [0.0, 5.92, 15.1], [1.48, 7.4, 15.1], [1.48, 7.4, 17.2], [2.96, 5.92, 17.2], [0.0, 5.91, 19.29], [1.49, 7.4, 19.3], [1.51, 7.41, 21.39], [0.01, 5.89, 21.4], [8.86, 5.79, 23.48], [1.62, 7.45, 23.5], [2.96, 8.88, 6.73], [4.44, 1.48, 6.71], [4.44, 1.48, 8.82], [2.96, 8.88, 8.84], [5.92, 2.96, 10.91], [4.44, 1.48, 10.93], [4.44, 1.48, 13.01], [2.96, 2.96, 13.01], [2.96, 0.0, 15.1], [4.44, 1.48, 15.1], [4.44, 1.48, 17.2], [5.92, 8.88, 17.2], [2.97, 0.01, 19.29], [4.44, 1.49, 19.3], [4.42, 1.51, 21.39], [2.99, 0.03, 21.4], [3.05, 0.11, 23.55], [4.39, 1.62, 23.5], [2.96, 2.96, 6.73], [4.44, 4.44, 6.71], [4.44, 4.44, 8.82], [2.96, 2.96, 8.84], [5.92, 5.92, 10.91], [4.44, 4.44, 10.93], [4.44, 4.44, 13.01], [2.96, 5.92, 13.01], [2.96, 2.96, 15.1], [4.44, 4.44, 15.1], [4.44, 4.44, 17.2], [5.92, 2.96, 17.2], [2.95, 2.96, 19.29], [4.43, 4.45, 19.3], [4.4, 4.46, 21.39], [2.93, 2.99, 21.4], [2.85, 3.05, 23.55], [4.31, 4.55, 23.5], [2.96, 5.92, 6.73], [4.44, 7.4, 6.71], [4.44, 7.4, 8.82], [2.96, 5.92, 8.84], [5.92, 8.88, 10.91], [4.44, 7.4, 10.93], [4.44, 7.4, 13.01], [2.96, 8.88, 13.01], [2.96, 5.92, 15.1], [4.44, 7.4, 15.1], [4.44, 7.4, 17.2], [5.92, 5.92, 17.2], [2.96, 5.93, 19.29], [4.45, 7.4, 19.3], [4.46, 7.44, 21.39], [2.95, 5.95, 21.4], [2.98, 6.04, 23.48], [4.56, 7.53, 23.5], [5.92, 8.88, 6.73], [7.4, 1.48, 6.71], [7.4, 1.48, 8.82], [5.92, 8.88, 8.84], [8.88, 2.96, 10.91], [7.4, 1.48, 10.93], [7.4, 1.48, 13.01], [5.92, 2.96, 13.01], [5.92, 0.0, 15.1], [7.4, 1.48, 15.1], [7.4, 1.48, 17.2], [8.88, 0.0, 17.2], [5.93, 0.0, 19.29], [7.4, 1.47, 19.3], [7.41, 1.45, 21.39], [5.95, 0.01, 21.4], [6.04, 8.86, 23.48], [7.45, 1.34, 23.5], [5.92, 2.96, 6.73], [7.4, 4.44, 6.71], [7.4, 4.44, 8.82], [5.92, 2.96, 8.84], [8.88, 5.92, 10.91], [7.4, 4.44, 10.93], [7.4, 4.44, 13.01], [5.92, 5.92, 13.01], [5.92, 2.96, 15.1], [7.4, 4.44, 15.1], [7.4, 4.44, 17.2], [8.88, 2.96, 17.2], [5.91, 2.96, 19.29], [7.39, 4.43, 19.3], [7.37, 4.4, 21.39], [5.89, 2.95, 21.4], [5.8, 2.98, 23.48], [7.28, 4.31, 23.5], [5.92, 5.92, 6.73], [7.4, 7.4, 6.71], [7.4, 7.4, 8.82], [5.92, 5.92, 8.84], [8.88, 8.88, 10.91], [7.4, 7.4, 10.93], [7.4, 7.4, 13.01], [5.92, 8.88, 13.01], [5.92, 5.92, 15.1], [7.4, 7.4, 15.1], [7.4, 7.4, 17.2], [8.88, 5.92, 17.2], [5.92, 5.92, 19.3], [7.4, 7.39, 19.3], [7.44, 7.37, 21.39], [5.92, 5.92, 21.4], [5.92, 5.92, 23.46], [7.53, 7.28, 23.5], [2.37, 3.26, 38.18], [3.26, 5.03, 36.85], [2.37, 3.25, 35.39], [3.26, 5.03, 34.0], [2.37, 3.25, 32.59], [3.26, 5.03, 31.18], [2.38, 3.24, 29.76], [3.26, 4.98, 28.36], [2.45, 3.19, 26.86], [3.53, 4.86, 25.59], [3.25, 0.59, 38.18], [4.14, 2.37, 36.85], [3.26, 0.59, 35.39], [4.15, 2.37, 34.0], [3.26, 0.59, 32.59], [4.15, 2.37, 31.18], [3.24, 0.58, 29.76], [4.15, 2.32, 28.35], [3.2, 0.51, 26.86], [4.23, 2.14, 25.53], [4.14, 6.81, 38.18], [5.03, 8.58, 36.85], [4.14, 6.81, 35.39], [5.03, 8.58, 34.0], [4.15, 6.81, 32.59], [5.03, 8.58, 31.18], [4.13, 6.8, 29.76], [4.99, 8.58, 28.36], [4.03, 6.73, 26.97], [4.86, 8.31, 25.59], [8.58, 2.37, 38.18], [0.59, 4.14, 36.85], [8.58, 2.37, 35.39], [0.6, 4.14, 34.0], [8.58, 2.37, 32.59], [0.59, 4.14, 31.18], [8.6, 2.37, 29.76], [0.64, 4.14, 28.35], [8.64, 2.45, 26.86], [0.82, 4.22, 25.53], [0.59, 8.58, 38.18], [1.48, 1.48, 36.85], [0.59, 8.58, 35.39], [1.48, 1.48, 34.0], [0.59, 8.58, 32.59], [1.48, 1.48, 31.18], [0.59, 8.6, 29.76], [1.48, 1.48, 28.33], [0.51, 8.64, 26.86], [1.48, 1.48, 25.51], [1.48, 5.92, 38.18], [2.37, 7.69, 36.85], [1.48, 5.92, 35.39], [2.37, 7.69, 34.0], [1.48, 5.92, 32.59], [2.37, 7.69, 31.18], [1.48, 5.92, 29.76], [2.32, 7.69, 28.35], [1.48, 5.92, 26.9], [2.15, 7.61, 25.53], [5.92, 1.48, 38.18], [6.81, 3.25, 36.85], [5.92, 1.48, 35.39], [6.81, 3.25, 34.0], [5.92, 1.48, 32.59], [6.81, 3.25, 31.18], [5.92, 1.48, 29.76], [6.85, 3.26, 28.36], [5.92, 1.48, 26.9], [6.98, 3.53, 25.59], [6.81, 7.7, 38.18], [7.7, 0.59, 36.85], [6.81, 7.69, 35.39], [7.7, 0.59, 34.0], [6.81, 7.69, 32.59], [7.7, 0.59, 31.18], [6.8, 7.7, 29.76], [7.69, 0.64, 28.35], [6.74, 7.81, 26.97], [7.61, 0.82, 25.53], [7.69, 5.03, 38.18], [8.58, 6.81, 36.85], [7.7, 5.03, 35.39], [8.58, 6.81, 34.0], [7.7, 5.03, 32.59], [8.58, 6.81, 31.18], [7.71, 5.04, 29.76], [8.58, 6.85, 28.36], [7.81, 5.1, 26.97], [8.31, 6.98, 25.59], [5.03, 4.14, 38.18], [5.92, 5.92, 36.85], [5.03, 4.14, 35.39], [5.92, 5.92, 34.0], [5.03, 4.14, 32.59], [5.92, 5.92, 31.18], [5.04, 4.13, 29.76], [5.92, 5.92, 28.41], [5.1, 4.02, 26.97], [5.92, 5.92, 25.93]], "largest_force_eV_per_A": 0.077}, "run_times": ["structure search with the learned potential PET-MAD and D3 (262 atoms): 414 s on 16 vCPUs (AMD EPYC).", "r²SCAN+rVV10 potentials and edges of a bulk crystal in our DFT code (2 atoms): 6 s on 16 vCPUs (Intel Xeon).", "HSE06 band edges of a bulk crystal in our DFT code (2 atoms): 4 s on 16 vCPUs (AMD EPYC).", "r²SCAN+rVV10 relaxation of a slab in our DFT code, 5 runs (100 to 262 atoms): 58 to 784 s each on 16 vCPUs (AMD EPYC, Intel Xeon).", "r²SCAN+rVV10 single point of a slab in our DFT code, 5 runs (100 to 262 atoms): 52 to 1,229 s each on 16 vCPUs (AMD EPYC, Intel Xeon)."]}